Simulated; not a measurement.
{"formula": "HfNb3(PO4)6", "space_group": "R3", "property": "magnetic ground state among collinear orders", "method": {"name": "r²SCAN", "program": "dft", "known_error": "On insulators without a U in our tests, it told rightly whether a magnet has a net moment or is an antiferromagnet in 124 of 135, missed measured ordered moments by 0.4 μB on average, and gave an order to 9 of 22 that really have none. Its competing phases and elements may have used one too. Put on one zero, their energies agreed within 0.13 meV per atom in nine of ten, but about one magnetic run in fifty ended in another state."}, "notes": ["The moments are spins alone, and a site's is that within a sphere whose radius is about 0.4 of its atom's shortest bond. That holds only a third to three quarters of a 4d or 5d ion's spin.", "A label such as Nb2 counts that element's sites, in the structure's order.", "The values with spin–orbit coupling rest on a further run, with no atom moved and the spins started along c. All the others leave it out."], "caution": "Some of these results are doubtful; see the notes after them.", "structure": {"cell": {"a": 8.774, "c": 22.265}, "sites": [["Hf", "3a", 0, 0, -0.0001], ["Nb", "3a", 0, 0, 0.2179], ["Nb", "3a", 0, 0, 0.5012], ["Nb", "3a", 0, 0, 0.718], ["P", "9b", 0.0495, 0.3839, 0.776], ["P", "9b", 0.0546, 0.6725, 0.2767], ["O", "9b", 0.0097, 0.8231, 0.5539], ["O", "9b", 0.0253, 0.8305, 0.2674], ["O", "9b", 0.0419, 0.207, 0.0549], ["O", "9b", 0.0408, 0.207, 0.7683], ["O", "9b", 0.1555, 0.472, 0.1196], ["O", "9b", 0.161, 0.7059, 0.6165], ["O", "9b", 0.161, 0.4747, 0.8322], ["O", "9b", 0.1688, 0.7092, 0.3323]], "relaxed_in": "r²SCAN", "starting_structure": "a guess, made by putting other elements into another crystal's structure, and relaxing or resizing it with learned potentials"}, "values": {"magnetic_order": "ferromagnetic", "kind_of_order_is_decided_in_this_method": true, "net_moment_μB_per_formula_unit": 1.0, "magnetisation_T": 0.024, "site_moments_μB": {"Nb2": 0.1, "Nb3": 0.38}, "with_spin_orbit": {"sizes_of_spin_moments_μB": {"Nb": {"from": 0.03, "to": 0.38}}, "net_spin_moment_μB_per_formula_unit": 0.99}, "without_it_on_the_same_k_points": {"sizes_of_spin_moments_μB": {"Nb": {"from": 0.03, "to": 0.38}}, "net_spin_moment_μB_per_formula_unit": 1.0}, "list_of_orders": [{"order": "parallel spins", "energy_meV_per_magnetic_atom": 0}, {"order": "spins opposed in 2/3 of the Nb3–Nb3 pairs at 8.77 Å and 1/3 at 8.99 Å", "energy_meV_per_magnetic_atom": 3.1}, {"order": "spins opposed in none of the Nb3–Nb3 pairs at 8.77 Å and half at 8.99 Å", "energy_meV_per_magnetic_atom": 3.3}, {"order": "spins opposed in 2/3 of the Nb3–Nb3 pairs at 8.77 Å and 2/3 at 8.99 Å", "energy_meV_per_magnetic_atom": 3.8}]}, "ground_state": {"method": "r²SCAN", "program": "dft", "energy_above_hull_meV_per_atom": 0}, "notes_on_the_results": {"notes": ["By their coarse meshes of k-points, the list's energies can be several meV off.", "This is the lowest state found from six collinear starts. The list's distances and energies, per magnetic atom, are from rougher runs with fewer k-points, on the structure relaxed from parallel spins. The list leaves out further states, from +6.1 up. The atoms that count as magnetic here are 1/3 of the Nb.", "Without a U, the gap in r²SCAN of a compound with moments on an open d shell can be several times too narrow."]}}